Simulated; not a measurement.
{"film": "amorphous InGaZnO₄ (cooled at 270 K/ps)", "defect": "one added F", "series": "Added F atoms in amorphous InGaZnO₄ (cooled at 270 K/ps), from site to site", "method": "Plane-wave PAW DFT in our DFT code, at the one k-point (¼, ¼, ¼) and at the film's own fixed lattice. r²SCAN found the structures, with the middle of a smooth cutoff at 330 eV in the searches and then at 540 eV. HSE06, DD-PBE0 and HISS are single points at those structures, at 510 eV. DD-PBE0 has 1/ε∞ = 0.279 of exact exchange, by the film's calculated ε∞, and HISS is a double range-separated hybrid. An even number of electrons was relaxed without spin, and then tested for a lower magnetic state in r²SCAN, but not in the hybrids. \"HSE06, relaxed\" is no single point, but has each structure converged again in HSE06. At each charge DFT relaxed starting structures about the site. Where a first round of those gave a form of the wanted sort, with an even number of electrons, a learned potential proposed more. The lowest form of that sort was taken, which needn't be the lowest in the cell. Where hops were searched, it then settled, step by step, into any lower minimum that it reaches with its charge kept, either over less than 0.2 eV or, if that minimum is no hop away, by a way no higher than its lowest hop. The film wasn't annealed about it. Only the ion F⁻ was searched, between the film's atoms or in the place of an O that it pushes out. The first starts lay within about 3.5 Å of the chosen O, and were followed wherever they relaxed to. A hop moves the defect by over 1.5 Å, or changes which anions are bonded to each other. It keeps its charge all the way, and in r²SCAN has a barrier back of at least 0.15 eV. Ways on which the charge leaves for a band weren't aimed at, and don't count. A move of under 2.5 Å counts only if the ion both loses a metal and gains one. Changing places with an O was hardly searched. A hop may only cross the void that it's in, and leaving that can take several times as much, so the lowest doesn't show how mobile it is. A hop's barrier is r²SCAN's highest saddle over the start, with no zero-point energy or correction for images. Where it has several, those within 0.1 eV of that one were tested too, and some lower ones, as where its prefactor is large. Its rate adds the waiting time over any of them that lengthens the wait by a quarter or more in some method. An untested one may still be the slowest. A rate is along that one way, and counts no time in any minimum but the start. A hop's end may fall further. A single hop may be undone, so these aren't the activation energies of diffusion. Climbing-image nudged elastic bands (NEBs) ran towards the likeliest neighbouring minima. A saddle was sought at each hump, and any that converged was relaxed down both sides, until saddles, or NEBs with no hump, joined the two ends, or a few rounds had run. The lowest hops found are given, with each sort of end in turn. Rates are from harmonic transition-state theory with quantum modes and no thermal expansion, times Skodje and Truhlar's tunnelling factor for a parabolic barrier. A prefactor is one saddle's rate divided by exp(−barrier/kT), so it includes the zero-point energy, which the barrier leaves out. Every method's rate has r²SCAN's prefactor, in which any other mode within 15 cm⁻¹ of zero counts as 15. The modes are the whole cell's, at the lower cutoff. Structures and charges are r²SCAN's. A way that was still unjoined after a few rounds of NEBs was dropped, unless those put it under every joined hop, in which case more were run. In, Ga and Zn count as bonded to O, F or N within 2.65, 2.35 and 2.5 Å, and to Cl within 0.35 more. Two anions are bonded within 2.1 Å, or 2.3 with Cl. A metal's count of O leaves out an added O₂. Its bond to O is broken or made if it passes that length by 0.15 Å on both sides.", "film's_making": "The film is modelled by 8 cubic, periodic and stoichiometric cells of 168 atoms, with no surface and no hydrogen of their own. A learned potential cooled each from a melt, at 270 K/ps from 1,900 to 700 K, at no pressure. r²SCAN relaxed the cells to zero pressure, though a cube keeps a shear stress of about 1 GPa, and aged them: it put a vacancy (neutral, and +2) or a proton at each O, or a hydride beside each metal atom, relaxed, undid that and relaxed again, and kept any form that was over 0.04 eV lower with no O–O or metal–metal bond. A wider search can still find lower ones. A sputtered or ALD film isn't made so, and its structure may differ.", "known_errors": "At 14 sites of seven such defects in two compositions, r²SCAN's search was repeated with about twice the starts and paths. Two, of F and Cl in an O's place, found lower starts and hadn't ended. Of the others' 14 lowest barriers, eight stayed within 0.05 eV, and six fell, by 3 to 23%, so a lower hop is often missed. Converged again in cells four times as large, in r²SCAN at the lower cutoff, 13 barriers moved by 0.06 eV (root mean square; 4% of their mean), and one of them by about 20%. Another, which moves 26 atoms, didn't converge there. At the same structures, 94 r²SCAN barriers, none of them O₂'s, differed in VASP by 0.05 eV (root mean square; 4% of their mean), and the oxide ion's by 9%. Against the RPA at the same structures, 131 barriers of F, Cl, N₂ and the oxide ion differed by 8% in r²SCAN, 4% in HSE06, 5% in DD-PBE0 and 14% in HISS (root mean squares, over their mean of 1.3 eV). These defects' prefactors weren't tested, and nor was the harmonic approximation.", "lab_check": "We know of no measured barrier or rate that is surely this defect's, so these values are unchecked.", "cell": {"atoms": "In24 Ga24 Zn24 O96", "side_Å": 12.91, "film's_density_g/cm³": 5.75}, "site": "cell 5, site 145, an O that was chosen at random, apart from its cell's others", "charges": [{"charge": "−1", "start": {"it_is": "a fluoride ion", "its_anions": [{"atom": "F", "its_metals_(and_how_many_O_each_has)": "Zn at 2.05 Å (3 O), Ga at 2.16 Å (4 O), In at 2.25 Å (5 O)", "Bader_charge_e": -0.81}]}, "search": "21 relaxations at neighbouring places, 32 NEBs and 24 saddles, some of which may be the same", "hops": [{"hop": "F moves to another place", "its_move_Å": 3.19, "its_metals": {"kept": "none", "lost": "InGaZn", "gained": "InZn"}, "saddles_on_the_way": 3, "film's_change": {"furthest_move": "F by 3.19 Å", "move_over_0.5_Å": "1 F and 1 O", "bonds_broken": "1 Zn–O", "bonds_made": "2 Zn–O"}, "saddle": {"its_unstable_mode_moves_most": "F", "its_anions": [{"atom": "F", "its_metals_(and_how_many_O_each_has)": "Ga at 1.91 Å (4 O), Zn at 2.27 Å (4 O)", "Bader_charge_e": -0.79}], "atoms_within_3.5_Å_of_the_moving_F_xyz": "F 0.00 0.00 0.00; Ga -0.49 0.28 -1.83; Zn 1.02 -1.90 0.70; O -2.17 -0.50 -1.27; O 1.38 0.93 -2.02; In 0.40 1.28 2.36; O 0.63 -0.77 2.55; O 2.68 -1.04 -0.02; O 2.30 1.60 1.30; O -0.57 -2.82 1.15; O -1.09 1.93 -2.47; Zn -1.12 -1.68 2.75; Zn -3.39 -0.50 0.23; Ga 2.68 -0.38 -2.13", "imaginary_wavenumber_cm⁻¹": 45}, "end": {"it_is": "a fluoride ion", "its_anions": [{"atom": "F", "its_metals_(and_how_many_O_each_has)": "Zn at 2.04 Å (3 O), In at 2.15 Å (5 O)", "Bader_charge_e": -0.79}]}, "end_over_the_start_eV": {"r²SCAN": 0.24, "HSE06": 0.29, "DD-PBE0": 0.31, "HISS": 0.37, "HSE06, relaxed": 0.28}, "barrier_eV": {"r²SCAN": 0.58, "HSE06": 0.58, "DD-PBE0": 0.59, "HISS": 0.59, "HSE06, relaxed": 0.58}, "barrier's_range_across_methods": {"eV": 0.01, "percent_of_their_mean": 2}, "zero-point_change_eV": -0.03, "rates": {"100 °C": {"prefactor_THz": 61.0, "log10_of_the_rate_per_second": {"r²SCAN": 6.0, "HSE06": 6.0, "DD-PBE0": 5.9, "HISS": 5.8, "HSE06, relaxed": 6.0}, "range_in_decades": 0.2}, "250 °C": {"prefactor_THz": 60.0, "log10_of_the_rate_per_second": {"r²SCAN": 8.2, "HSE06": 8.2, "DD-PBE0": 8.1, "HISS": 8.1, "HSE06, relaxed": 8.2}, "range_in_decades": 0.1}, "400 °C": {"prefactor_THz": 60.0, "log10_of_the_rate_per_second": {"r²SCAN": 9.4, "HSE06": 9.4, "DD-PBE0": 9.4, "HISS": 9.4, "HSE06, relaxed": 9.4}, "range_in_decades": 0.1}}}, {"hop": "F moves to another place", "its_move_Å": 2.71, "its_metals": {"kept": "Ga", "lost": "InZn", "gained": "InZn"}, "saddles_on_the_way": 3, "film's_change": {"furthest_move": "F by 2.71 Å", "move_over_0.5_Å": "1 F, 3 O, 3 Zn and 1 Ga", "bonds_broken": "2 In–O, 1 Ga–O and 3 Zn–O", "bonds_made": "2 In–O and 5 Zn–O"}, "saddle": {"its_unstable_mode_moves_most": "F", "its_anions": [{"atom": "F", "its_metals_(and_how_many_O_each_has)": "Ga at 1.99 Å (4 O), In at 2.59 Å (5 O)", "Bader_charge_e": -0.82}], "atoms_within_3.5_Å_of_the_moving_F_xyz": "F 0.00 0.00 0.00; Ga 0.73 1.81 -0.40; O 0.67 1.11 -2.23; O 0.43 2.09 1.45; In 1.21 -0.90 -2.11; O -0.92 -1.41 -2.02; In -2.49 0.02 -1.12; Ga -0.95 -2.61 -0.66; Zn -1.27 1.56 2.10; O -2.40 -1.74 0.24; Zn 1.96 -0.75 2.10; O 0.37 -1.59 2.63; Zn -1.70 -1.57 2.07; O 0.21 -3.23 0.61", "imaginary_wavenumber_cm⁻¹": 155}, "end": {"it_is": "a fluoride ion", "its_anions": [{"atom": "F", "its_metals_(and_how_many_O_each_has)": "In at 2.05 Å (5 O), Zn at 2.07 Å (4 O), Ga at 2.17 Å (4 O)", "Bader_charge_e": -0.79}]}, "end_over_the_start_eV": {"r²SCAN": 0.7, "HSE06": 0.77, "DD-PBE0": 0.77, "HISS": 0.78, "HSE06, relaxed": 0.76}, "barrier_eV": {"r²SCAN": 1.64, "HSE06": 1.77, "DD-PBE0": 1.82, "HISS": 2.0, "HSE06, relaxed": 1.77}, "barrier's_range_across_methods": {"eV": 0.36, "percent_of_their_mean": 20}, "zero-point_change_eV": -0.07, "rates": {"100 °C": {"prefactor_THz": 460.0, "log10_of_the_rate_per_second": {"r²SCAN": -7.5, "HSE06": -9.2, "DD-PBE0": -9.9, "HISS": -12.3, "HSE06, relaxed": -9.2}, "range_in_decades": 4.9}, "250 °C": {"prefactor_THz": 360.0, "log10_of_the_rate_per_second": {"r²SCAN": -1.2, "HSE06": -2.5, "DD-PBE0": -2.9, "HISS": -4.7, "HSE06, relaxed": -2.5}, "range_in_decades": 3.5}, "400 °C": {"prefactor_THz": 320.0, "log10_of_the_rate_per_second": {"r²SCAN": 2.2, "HSE06": 1.3, "DD-PBE0": 0.9, "HISS": -0.5, "HSE06, relaxed": 1.3}, "range_in_decades": 2.7}}}], "barriers_of_the_other_hops_that_were_found,_in_r²SCAN_at_the_lower_cutoff_eV": [1.72, 2.45, 2.49, 2.5]}], "note_on_the_runs": "A run of rough relaxations has up to four, with the time of all and the steps of the longest.", "run_times": ["rough r²SCAN relaxations of a search, in our DFT code, 6 runs (169 atoms): 195 to 1,541 s each on 4 vCPUs (AMD EPYC, Intel Xeon).", "rough r²SCAN bands, with their saddles and descents, in our DFT code, 32 runs (169 atoms): 302 to 12,317 s each on 4 vCPUs (AMD EPYC, Intel Xeon).", "r²SCAN saddle search and single point, in our DFT code, 2 runs (169 atoms): 231 to 254 s each on 8 vCPUs (AMD EPYC, Intel Xeon).", "single points in HSE06, DD-PBE0, HISS, with the search for lower states, in our DFT code, 4 runs (169 atoms): 39 to 56 s each on one H100.", "HSE06 saddle search and single point, in our DFT code, 2 runs (169 atoms): 32 to 39 s each on one H100.", "r²SCAN relaxation and single point, in our DFT code, 2 runs (169 atoms): 201 to 226 s each on 8 vCPUs (AMD EPYC, Intel Xeon).", "HSE06 relaxation and single point, in our DFT code, 2 runs (169 atoms): 22 to 28 s each on one H100.", "the whole cell's rough r²SCAN force constants, by finite differences, in our DFT code, 4 runs (169 atoms): 208 to 242 s each on one H100.", "single points in r²SCAN, HSE06, DD-PBE0, HISS, with the search for lower states, in our DFT code, 2 runs (169 atoms): 57 to 60 s each on one H100."]}